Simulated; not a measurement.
{"property": "local vibrational modes of a defect", "host": "silicon", "formula": "Si", "defect": "Be on a site of Si", "symbol": "Be_Si", "charge": "-1", "space_group_of_the_host": "Fd-3m", "series": ["Local modes of an atom on a site of Si in silicon", "Local modes of Be_Si in silicon, by charge", "Local modes of Be_Si(-1) across hosts"], "method": "Every value is calculated by DFT, and not measured, in the plane-wave PAW program VASP 6.6.1, and is in the meta-GGA r²SCAN unless it's under another method's name. The cell has 216 sites, on the lattice of r²SCAN in our DFT code, with one mean-value k-point, a cutoff of 500 eV and the PAW files Be and Si. Its charge has a uniform background, and its forces no correction for that. Each run began with a rough one in PBEsol, from neutral atoms, whose mismatch in charge can set off a BRMIX warning there. The form and spin that it starts from were the lowest at this charge in HSE06, in a search of many sites, shapes and spins in our DFT code, in which this charge is stable for some Fermi levels. That leaves out states whose carrier spreads into the host's bands. Such a search misses a lower form in about 4% of cases. r²SCAN relaxed that start, and moved the light atom (Be#1) by ±0.02 Å along three axes. The other force constants began as the perfect supercell's in r²SCAN, with guessed springs for new bonds. Those that a local mode needs were then calculated, by further moves along it, until at least 95% of it lay along calculated moves. That analysis is by our own code. To compare methods, r²SCAN, the screened hybrid HSE06 and the GGAs PBEsol and RPBE were each set to relax the defect in a cell of 64 sites with one k-point, and to move it there along the highest of those modes, up to three (only the highest of a degenerate set), allowing for a small change in their shape. All keep that one lattice. Each method's own would change its values. There is no dispersion term, spin–orbit coupling, temperature or zero-point expansion of the lattice.", "lab_check": "For modes of heavier atoms, r²SCAN passed a check against 45 measured lines in semiconductors, with none in an oxide. It found no mode for one. Its harmonic values of the rest were 2.0% off on average and 9% at worst, and its changes between defects in one host were 8% off, with the right sign in 269 of the 270 that were over 3%. HSE06 was about 2% off, and PBEsol and RPBE 3 to 4% too low. Over both H and heavier atoms, 45 isotope shifts were 4.6% off. Most of the measured lines were read in abstracts, reviews and tables, and no mode in a gap of the host's bands was among them.", "known_error": "In four defects in silicon, a 2×2×2 k-mesh changed the local modes in this cell by at most 1.3%. But it changed the two of H beside Pt by 6% and 25%, and H beside Ag didn't converge on it, so a defect with a deep level and a soft bond can be much further off. Harder PAW files at 950 eV changed 115 defects' modes by 0.5% on average and 7% at most. Moving every atom changed three defects' by at most 0.2%. A mode near a band's edge can count as local in one cell and not in another, and one can be missed if it's weakly localised, above all in a gap, or if it lies mostly on a displaced neighbour. Under 1,000 cm⁻¹ HSE06's values, which come from its forces, are now and then rough. ", "definitions": "A local mode here lies outside the perfect crystal's phonon bands (over 1% above their top, or in a gap and 2.5% clear of them), and has at least 30% of its kinetic energy on the light atoms and their neighbours. The defect's other atoms may have modes of their own, which are given apart, and only where they were calculated and lie over 2% above the bands. The point group is that of the atoms within about 3 Å of the defect, to 0.05 Å. Modes that it makes degenerate are given as one, at their mean, since the cell's shape and its k-points can split them, and can lower the point group too. Wavenumbers are harmonic unless they're called anharmonic, and are for each element's commonest isotope. Whether a mode shows in infrared absorption or Raman scattering isn't calculated. A light atom's force constants and own wavenumbers are with every other atom held, along its three principal axes, and aren't lines of a spectrum. Its quartiles are those of the wavenumbers among which its kinetic energy along that axis is shared once all atoms move. Inside the host's bands these are rough, since they rest mostly on the perfect crystal's force constants, and are no sharp lines. A small v is a vacancy.", "notes": ["In r²SCAN an empty level lies only 0.15 eV above a filled one of the same spin, which can soften its modes too much.", "HSE06 has no value for a mode that may mix strongly with others in that method, or that it found unstable.", "r²SCAN on a shifted 2×2×2 k-mesh has no values, as its electrons didn't keep one state with a gap."], "structure_in_r²SCAN": {"shape": "One Be lies on a 4-fold site of Si, with 4 Si at 2.20 to 2.29 Å.", "point_group": "C3v, but within 0.15 Å of Td", "atoms_Å": {"Be#1": "0.000 0.000 0.000", "Si#2": "1.249 1.317 -1.248", "Si#3": "-1.349 -1.238 -1.248", "Si#4": "1.246 -1.240 1.349", "Si#5": "-1.331 1.306 1.333"}, "largest_force_left_eV/Å": 0.007}, "electrons_in_r²SCAN": {"net_spin_μB": 1, "moments_in_the_atoms'_spheres_μB": {"Be#1": 0.05, "Si#5": 0.07}, "least_gap_within_one_spin_at_the_k_point_eV": 0.15, "energies_of_other_net_spins_above_it_unrelaxed_with_64_sites_eV": {"3 μB": 1.2}}, "top_of_the_host's_phonon_bands_in_r²SCAN": "519 cm⁻¹, from the force constants of a perfect cell of 216 sites.", "local_modes": [{"r²SCAN_wavenumber_cm⁻¹": 589, "degeneracy": "unclear, as this cell splits it from a partner, or mixes it with another mode, or its partner was missed", "lies": "14% above the host's phonon bands", "motion": "It mainly stretches Si#2–Be#1.", "shares_of_its_kinetic_energy": {"Be#1": 0.78, "Si#2": 0.15, "Si#3": 0.02, "Si#4": 0.02}, "moves_for_a_longest_of_1": {"Be#1": "-0.48 -0.74 0.47", "Si#2": "0.14 0.15 -0.14", "Si#3": "0.07 0.07 0.03", "Si#4": "-0.02 0.07 -0.06"}, "changes_of_bonds_with_those_moves": {"Be#1–Si#2": 1.23, "Be#1–Si#3": -0.54, "Be#1–Si#4": -0.52, "Be#1–Si#5": -0.15}, "direction_of_Be#1's_move": "13° from a ⟨111⟩ direction", "isotopes_in_r²SCAN": [{"change": "³⁰Si in place of ²⁸Si at Si#2", "wavenumber_cm⁻¹": 586, "shift_cm⁻¹": -3.0}], "by_method_with_64_sites_cm⁻¹": {"r²SCAN": 575, "HSE06": 585, "PBEsol": 578, "RPBE": 586}, "methods'_range_as_%_of_their_mean": 1.8}, {"r²SCAN_wavenumber_cm⁻¹": 535, "degeneracy": "unclear, as this cell splits it from a partner, or mixes it with another mode, or its partner was missed", "lies": "3% above the host's phonon bands", "shares_of_its_kinetic_energy": {"Be#1": 0.48, "Si#3": 0.06, "Si#4": 0.05, "Si#5": 0.02}, "moves_for_a_longest_of_1": {"Be#1": "0.70 0.01 0.72", "Si#3": "-0.09 -0.12 -0.12", "Si#4": "-0.12 0.12 -0.09", "Si#5": "0.09 0.00 0.08"}, "changes_of_bonds_with_those_moves": {"Be#1–Si#3": 1.02, "Be#1–Si#4": -1.01}, "direction_of_Be#1's_move": "1° from a ⟨110⟩ direction", "note": "In a cell of 64 sites with one k-point it changed its shape, or by over 6%, so its value is less sure, and the methods aren't compared on it."}], "light_atoms_in_r²SCAN": [{"atom": "Be#1", "neighbours_Å": {"Si#2": 2.203, "Si#3": 2.216, "Si#4": 2.216, "Si#5": 2.292}, "principal_axes": [{"axis": "-0.47 -0.75 0.46", "force_constant_eV/Å²": 9.57, "own_wavenumber_cm⁻¹": 537, "quartiles_cm⁻¹": [590, 590, 590]}, {"axis": "-0.67 -0.04 -0.74", "force_constant_eV/Å²": 7.0, "own_wavenumber_cm⁻¹": 460, "quartiles_cm⁻¹": [400, 520, 540]}, {"axis": "-0.58 0.66 0.48", "force_constant_eV/Å²": 6.1, "own_wavenumber_cm⁻¹": 429, "quartiles_cm⁻¹": [410, 460, 480]}]}], "bonds_by_method_with_64_sites_Å": {"mean from Be#1 to Si#2, Si#3 and Si#4": {"r²SCAN": 2.213, "HSE06": 2.211, "PBEsol": 2.197, "RPBE": 2.198}}, "host_crystal": {"primitive_cell_Å": ["0.0000 2.7221 -2.7221", "-2.7221 -2.7221 0.0000", "0.0000 2.7221 2.7221"], "supercell_matrices": {"216 sites": [[-3, -6, -3], [-3, 0, 3], [-3, 0, -3]], "64 sites": [[-2, -4, -2], [-2, 0, 2], [-2, 0, -2]]}}, "run_times": ["r²SCAN relaxation, force constants and local modes, in VASP, in the main cell (216 atoms): 5,972 s on 32 vCPUs (AMD EPYC).", "r²SCAN relaxation and displacements, in VASP, in the small cell (64 atoms): 908 s on 16 vCPUs (AMD EPYC).", "HSE06 relaxation and displacements, in VASP, in the small cell (64 atoms): 748 s on 32 vCPUs (AMD EPYC).", "PBEsol relaxation and displacements, in VASP, in the small cell (64 atoms): 133 s on 16 vCPUs (AMD EPYC).", "RPBE relaxation and displacements, in VASP, in the small cell (64 atoms): 185 s on 16 vCPUs (Intel Xeon).", "r²SCAN relaxation and displacements, in VASP, in the small cell, on a 2×2×2 k-mesh (64 atoms): 1,427 s on 16 vCPUs (Intel Xeon).", "r²SCAN single point at another spin, in VASP, in the small cell (64 atoms): 64 s on 16 vCPUs (AMD EPYC)."]}